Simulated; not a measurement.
{"formula": "TaTcSi", "space_group": "P-62m", "property": "orbital make-up of the electronic states", "method": {"name": "r²SCAN, with Löwdin's projections of the states", "program": "our DFT code", "known_error": "In our tests on 61 crystals, our DFT code and VASP agreed within 0.05 eV on a centre and 1 point on a share nine times in ten, but another choice of orbitals often changes a share by 10 to 60% of itself, and typically moves a centre by 0.1 eV, or by 0.3 for an early metal's d and 0.7 for a metal's p."}, "notes": ["Our DFT code projects the states on free atoms' orbitals, made orthogonal by Löwdin's method, and our own script averages over energy, so counts and shares are approximate.", "A shell's centre is the mean energy of the middle 80% of its filled states, over all its element's atoms, and its marks are the means around their 10% and 90% points. Its count includes its share of the bonds, so a formally empty shell has one too.", "Energies are from the Fermi level, and states are counted down to −12 eV, or −17 for Ta 5d and Si 3p. A shell may have gaps between its marks, so its centre is a mean and needn't be a level. Weight in a distant band can pull a mark far out, and the centre too.", "Densities of states are of both spins, and are converged to about 5%, except beside narrow peaks and in dips. Those at the Fermi level are averaged over about 0.1 eV, so beside a steep edge they take in its tail.", "The rest of the states lies in shells that aren't named, such as most elements' outer s, or in no orbital, as between the atoms. Most metals' empty p shells aren't projected on, so their neighbours' counts and shares take in part of that weight.", "These states are calculated without spin–orbit coupling, which would split Ta 5d."], "caution": "The crystal's structure or ground state is in some doubt; see the notes after the results.", "values": {"filled_shells": {"Ta 5d": {"electrons_per_atom": 4.1, "centre_eV": -3.53, "lower_mark_eV": -7.1, "upper_mark_eV": -1.0}, "Tc 4d": {"electrons_per_atom": 6.3, "centre_eV": -3.29, "lower_mark_eV": -6.0, "upper_mark_eV": -1.3}, "Si 3p": {"electrons_per_atom": 2.9, "centre_eV": -4.79, "lower_mark_eV": -7.0, "upper_mark_eV": -2.3}}, "states_at_the_fermi_level_per_eV_per_atom": 0.68, "mean_states_per_eV_per_atom_in_ranges_from_the_fermi_level": {"−1.5 to 0 eV": 0.29, "−0.3 to 0 eV": 0.58, "0 to 0.3 eV": 0.49, "0 to 1.5 eV": 0.85}, "shares_at_the_fermi_level_percent": {"Tc 4d": 46, "Ta 5d": 44, "Si 3p": 5, "the rest": 5}, "states_at_the_fermi_level_per_eV_per_atom_of_its_element": {"Ta 5d": 0.9, "Tc 4d": 0.93, "Si 3p": 0.11}}, "structure": {"cell": {"a": 6.839, "c": 3.248}, "sites": [["Ta", "3f", 0.4002, 0, 0], ["Tc", "3g", 0.7394, 0, 0.5], ["Si", "1a", 0, 0, 0], ["Si", "2d", "1/3", "2/3", 0.5]], "relaxed_in": "r²SCAN", "starting_structure": "a guess, made by putting other elements into another crystal's structure, and relaxing or resizing it with learned potentials"}, "ground_state": {"method": "r²SCAN", "program": "our DFT code", "energy_above_hull_meV_per_atom": 0, "magnetic_order": "none"}, "notes_on_the_results": {"notes": ["Within 1.5 eV of the Fermi level the density of states, per eV and atom and averaged over about 0.1 eV, is highest (1.26) at +0.90 eV. Within 1.5 eV of the Fermi level it is lowest (0.12) at −0.75 eV.", "The remaining notes are on the crystal's structure and ground state.", "Learned potentials relaxed some other structures of this formula and put them higher, and DFT didn't calculate them, so one may still be lower."]}, "run_times": {"this_property": ["Our DFT code, r²SCAN single point with density of states (9 atoms, 396 k-points, 2,420-point k-mesh for the density of states): 1.8 min on 4 vCPUs (Intel Xeon)."]}}